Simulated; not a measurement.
{"material": "Ibam SiSe₂(010) on P3₁21 Te(10-10)", "family": "junctions of semiconductors and insulators", "design": {"substrate": "Te", "film": "SiSe2", "fit": 1}, "method": "One abrupt interface between two stoichiometric slabs in vacuum, at 0 K, with the film strained to the substrate. Each crystal was relaxed beforehand in r²SCAN+rVV10 in VASP. The learned potential PET-MAD ranked its faces and endings, and with D3 chose the arrangement, and but for a ferromagnet set the film's thinning and inner displacements and each slab's far face, which DFT holds as they are. r²SCAN+rVV10 in our DFT code (PAW, 480 eV, dipole correction) relaxed up to 6 Å on each side of the interface, and the same atoms of each slab alone, for up to three pairs of endings. The values are those of the pair with the highest work of separation less what its two cuts cost in the potential. Band edges are those of the unstrained bulk crystals in HSE06, plus any spin–orbit shift from r²SCAN in VASP, lined up by the atoms' potentials in each slab's middle, and followed to the interface along any field there.", "check_against_measurements": {"summary": "The valence offsets were compared with published measurements on 103 pairs, whatever face was measured, and the conduction offsets on 40, many of them derived from measured gaps. They were 0.91 and 0.93 eV off (root mean square). Half of the valence offsets were within 0.38 eV, but 19 missed by over 1 eV, and the worst by 3.9 eV. Sorted afterwards, those with a face that is said to be made neutral by a partly filled plane, or with a warning of a field, did no better than predicting no change, and those with a gap of over 6 eV were about 1.2 eV off. The work and the dipole are unchecked. About a fifth of the library was added after this comparison: most of its magnets, ordered alloys and semimetals, every crystal of over 24 atoms, and those with Pr, Nd or a noble gas.", "properties": {"valence offset": {"bar": "missed, with a mean error in a change of 0.92 eV, against a bar of 0.35 and 1.76 for predicting no change", "least_change_taken_as_resolved": "0.95 eV"}, "conduction offset": {"bar": "missed, with a mean error in a change of 0.70 eV, against a bar of 0.35 and 1.42 for predicting no change", "least_change_taken_as_resolved": "0.95 eV"}}}, "known_limit": "Our DFT code often warns that a k-mesh, which is shifted off Γ, lacks the crystal's symmetry. For 107 bulk crystals with that warning, the HSE06 gaps were within 0.1 eV of VASP's. Its effect on the slabs is untested.", "warnings": ["Nothing tests whether the two crystals would react, or whether this interface could be grown. Other faces, endings or oxygen contents can give very different values."], "substrate": {"formula": "Te", "space_group": "P3_121", "lattice_lengths_A": [4.467, 4.467, 5.95], "face": "(10-10)", "cells_in_the_ending": 1, "outer_planes_before_relaxing": "Te, Te at 1.0 Å, Te at 2.1 Å", "hse06_gap_eV": 0.41, "spin_orbit_coupling_included": true, "bare_ionisation_energy_eV": 4.7, "bare_electron_affinity_eV": 4.29}, "film": {"formula": "SiSe2", "space_group": "Ibam", "lattice_lengths_A": [6.008, 9.642, 5.851], "face": "(010)", "cells_in_the_ending": 1, "outer_planes_before_relaxing": "Se₂, Si₂ at 1.2 Å, Se₂ at 2.4 Å", "hse06_gap_eV": 2.66, "spin_orbit_coupling_included": true, "bare_ionisation_energy_eV": 6.24, "bare_electron_affinity_eV": 3.58}, "fit": "3 cells of SiSe₂(010) on 4 of Te(10-10), with [001] along [0001], in 106.3 Å² and 144 atoms; the film is strained by +1.7% and −0.9% in the plane and +0.7% along its normal", "values": {"valence_offset_eV": -1.66, "conduction_offset_eV": 0.59, "work_of_separation_J_per_m2": 0.19, "shortest_distance_across_A": 3.48, "interface_dipole_eV": -0.12, "alignment": "straddling (type I), with the lower conduction edge in Te and the higher valence edge in Te"}, "standard_errors": {}, "definitions": {"valence_offset_eV": "The film's valence edge less the substrate's.", "conduction_offset_eV": "The film's conduction edge less the substrate's.", "work_of_separation_J_per_m2": "The energy to part the interface into two relaxed slabs, with the film still strained.", "shortest_distance_across_A": "The shortest distance between an atom of the substrate and one of the film.", "interface_dipole_eV": "How far joining raises the film's levels against the substrate's, from where a common vacuum level puts them."}, "search": ["the learned potential PET-MAD, with D3's dispersion, relaxed 32 placings, and has a work of separation of 0.21 J/m² for this one", "Te ends, before relaxing and in one cell of its face, in Te, Te at 1.0 Å, Te at 2.1 Å", "SiSe₂ ends, before relaxing and in one cell of its face, in Se₂, Si₂ at 1.2 Å, Se₂ at 2.4 Å"], "other_endings": [], "bonding": "shortest distance across 3.48 Å (Se–Te, the film's atom first); contacts within 1.17 times their covalent radii and 0.7 Å of both atoms' shortest: none", "structure": {"cell_A": [[0.0, 5.95, 0.0], [-17.866, 0.0, 0.0], [0.0, 0.0, 56.0]], "symbols": "Te Te Te Te Te Te Te Te Te Te Te Te Te Te Te Te Te Te Te Te Te Te Te Te Te Te Te Te Te Te Te Te Te Te Te Te Te Te Te Te Te Te Te Te Te Te Te Te Te Te Te Te Te Te Te Te Te Te Te Te Te Te Te Te Te Te Te Te Te Te Te Te Se Se Si Si Se Se Se Se Si Si Se Se Se Se Si Si Se Se Se Se Si Si Se Se Se Se Si Si Se Se Se Se Si Si Se Se Se Se Si Si Se Se Se Se Si Si Se Se Se Se Si Si Se Se Se Se Si Si Se Se Se Se Si Si Se Se Se Se Si Si Se Se", "substrate_atoms": 72, "positions_from_the_learned_potential_A": [[-10.65, 5.84, 7.21], [-12.33, 1.9, 8.12], [-10.58, 3.88, 9.23], [-12.83, 5.94, 11.13], [-10.12, 1.98, 12.14], [-12.81, 3.97, 13.17], [-10.57, 0.0, 14.98], [-12.35, 1.98, 16.01], [-10.57, 3.97, 17.04], [-12.81, 0.0, 18.85], [-10.12, 1.98, 19.88], [-12.81, 3.97, 20.9], [-10.57, 0.0, 22.72], [-12.35, 1.98, 23.75], [-10.57, 3.97, 24.76], [-12.85, 0.01, 26.66], [-10.21, 2.07, 27.71], [-12.96, 3.99, 28.67], [-6.18, 5.84, 7.21], [-7.86, 1.9, 8.12], [-6.12, 3.88, 9.23], [-8.36, 5.94, 11.13], [-5.65, 1.98, 12.14], [-8.34, 3.97, 13.17], [-6.11, 0.0, 14.98], [-7.88, 1.98, 16.01], [-6.11, 3.97, 17.04], [-8.34, 0.0, 18.85], [-5.65, 1.98, 19.88], [-8.34, 3.97, 20.9], [-6.11, 0.0, 22.72], [-7.88, 1.98, 23.75], [-6.13, 3.98, 24.76], [-8.4, 0.09, 26.67], [-5.68, 2.11, 27.83], [-8.58, 4.12, 28.7], [-1.72, 5.84, 7.21], [-3.4, 1.9, 8.12], [-1.65, 3.88, 9.23], [-3.89, 5.94, 11.13], [-1.18, 1.98, 12.14], [-3.87, 3.97, 13.17], [-1.64, 0.0, 14.98], [-3.42, 1.98, 16.01], [-1.64, 3.97, 17.04], [-3.87, 0.0, 18.85], [-1.18, 1.98, 19.88], [-3.87, 3.97, 20.9], [-1.64, 0.0, 22.72], [-3.42, 1.98, 23.75], [-1.68, 3.98, 24.77], [-3.97, 0.13, 26.71], [-1.2, 2.04, 27.76], [-3.98, 4.14, 28.73], [-15.12, 5.84, 7.21], [-16.8, 1.9, 8.12], [-15.05, 3.88, 9.23], [-17.29, 5.94, 11.13], [-14.58, 1.98, 12.14], [-17.27, 3.97, 13.17], [-15.04, 0.0, 14.98], [-16.82, 1.98, 16.01], [-15.04, 3.97, 17.04], [-17.27, 0.0, 18.85], [-14.58, 1.98, 19.88], [-17.27, 3.97, 20.9], [-15.04, 0.0, 22.72], [-16.82, 1.98, 23.75], [-15.06, 3.98, 24.76], [-17.35, 0.07, 26.6], [-14.64, 1.99, 27.71], [-17.3, 4.03, 28.59], [-10.02, 5.88, 48.79], [-12.49, 2.91, 48.79], [-11.25, 4.39, 47.58], [-11.25, 1.42, 47.58], [-12.51, 5.88, 46.37], [-9.99, 2.91, 46.38], [-12.97, 2.93, 43.88], [-9.53, 5.89, 43.88], [-14.23, 1.43, 42.69], [-14.23, 4.41, 42.67], [-9.53, 2.91, 41.48], [-12.97, 5.91, 41.48], [-9.99, 5.91, 39.03], [-12.51, 2.91, 39.03], [-11.25, 4.41, 37.84], [-11.25, 1.43, 37.81], [-12.51, 5.89, 36.63], [-9.99, 2.93, 36.62], [-12.91, 3.36, 34.05], [-9.54, 5.66, 34.12], [-14.21, 1.87, 32.9], [-14.21, 4.84, 32.88], [-9.49, 2.69, 31.74], [-12.99, 0.39, 31.64], [-4.06, 5.88, 48.79], [-6.53, 2.91, 48.79], [-5.29, 4.39, 47.58], [-5.3, 1.42, 47.58], [-6.55, 5.88, 46.37], [-4.04, 2.91, 46.38], [-7.01, 2.93, 43.88], [-3.57, 5.89, 43.88], [-8.27, 1.43, 42.69], [-8.27, 4.41, 42.67], [-3.57, 2.91, 41.48], [-7.01, 5.91, 41.48], [-4.04, 5.91, 39.03], [-6.55, 2.91, 39.03], [-5.29, 4.41, 37.84], [-5.29, 1.43, 37.81], [-6.55, 5.89, 36.63], [-4.03, 2.93, 36.62], [-7.02, 2.69, 34.18], [-3.59, 5.55, 34.21], [-8.25, 1.2, 32.96], [-8.25, 4.18, 32.96], [-3.86, 2.58, 31.82], [-6.99, 5.67, 31.75], [-15.97, 5.88, 48.79], [-0.58, 2.91, 48.79], [-17.2, 4.39, 47.58], [-17.21, 1.42, 47.58], [-0.59, 5.88, 46.37], [-15.95, 2.91, 46.38], [-1.06, 2.93, 43.88], [-15.48, 5.89, 43.88], [-2.31, 1.43, 42.69], [-2.32, 4.41, 42.67], [-15.49, 2.91, 41.48], [-1.05, 5.91, 41.48], [-15.95, 5.91, 39.03], [-0.59, 2.91, 39.03], [-17.2, 4.41, 37.84], [-17.2, 1.43, 37.81], [-0.6, 5.89, 36.63], [-15.94, 2.93, 36.62], [-1.09, 2.58, 33.92], [-15.45, 0.37, 34.11], [-2.48, 1.09, 32.89], [-2.47, 4.07, 32.87], [-15.51, 3.35, 31.75], [-1.41, 5.57, 31.51]], "relaxed_positions_A": [[-10.65, 5.84, 7.21], [-12.33, 1.9, 8.12], [-10.58, 3.88, 9.23], [-12.83, 5.94, 11.13], [-10.12, 1.98, 12.14], [-12.81, 3.97, 13.17], [-10.57, 0.0, 14.98], [-12.35, 1.98, 16.01], [-10.57, 3.97, 17.04], [-12.81, 0.0, 18.85], [-10.12, 1.98, 19.88], [-12.81, 3.97, 20.9], [-10.57, 0.0, 22.72], [-12.35, 1.98, 23.75], [-10.58, 3.98, 24.76], [-12.84, 0.0, 26.65], [-10.18, 2.04, 27.67], [-12.93, 3.98, 28.63], [-6.18, 5.84, 7.21], [-7.86, 1.9, 8.12], [-6.12, 3.88, 9.23], [-8.36, 5.94, 11.13], [-5.65, 1.98, 12.14], [-8.34, 3.97, 13.17], [-6.11, 0.0, 14.98], [-7.88, 1.98, 16.01], [-6.11, 3.97, 17.04], [-8.34, 0.0, 18.85], [-5.65, 1.98, 19.88], [-8.34, 3.97, 20.9], [-6.11, 0.0, 22.72], [-7.88, 1.98, 23.75], [-6.13, 3.98, 24.77], [-8.37, 0.08, 26.64], [-5.69, 2.1, 27.79], [-8.54, 4.1, 28.66], [-1.72, 5.84, 7.21], [-3.4, 1.9, 8.12], [-1.65, 3.88, 9.23], [-3.89, 5.94, 11.13], [-1.18, 1.98, 12.14], [-3.87, 3.97, 13.17], [-1.64, 0.0, 14.98], [-3.42, 1.98, 16.01], [-1.64, 3.97, 17.04], [-3.87, 0.0, 18.85], [-1.18, 1.98, 19.88], [-3.87, 3.97, 20.9], [-1.64, 0.0, 22.72], [-3.42, 1.98, 23.75], [-1.68, 3.98, 24.77], [-3.95, 0.12, 26.68], [-1.22, 2.03, 27.72], [-3.96, 4.12, 28.7], [-15.12, 5.84, 7.21], [-16.8, 1.9, 8.12], [-15.05, 3.88, 9.23], [-17.29, 5.94, 11.13], [-14.58, 1.98, 12.14], [-17.27, 3.97, 13.17], [-15.04, 0.0, 14.98], [-16.82, 1.98, 16.01], [-15.04, 3.97, 17.04], [-17.27, 0.0, 18.85], [-14.58, 1.98, 19.88], [-17.27, 3.97, 20.9], [-15.04, 0.0, 22.72], [-16.82, 1.98, 23.75], [-15.06, 3.98, 24.77], [-17.34, 0.06, 26.59], [-14.64, 1.98, 27.66], [-17.3, 4.02, 28.56], [-10.02, 5.86, 48.74], [-12.49, 2.88, 48.73], [-11.25, 4.37, 47.52], [-11.25, 1.4, 47.52], [-12.51, 5.86, 46.32], [-9.99, 2.88, 46.32], [-12.97, 2.91, 43.82], [-9.53, 5.86, 43.82], [-14.23, 1.41, 42.63], [-14.23, 4.38, 42.61], [-9.53, 2.89, 41.42], [-12.97, 5.88, 41.42], [-9.99, 5.88, 38.97], [-12.51, 2.89, 38.97], [-11.25, 4.38, 37.78], [-11.25, 1.41, 37.76], [-12.51, 5.86, 36.57], [-9.99, 2.91, 36.57], [-12.91, 3.33, 34.04], [-9.55, 5.67, 34.12], [-14.21, 1.84, 32.9], [-14.21, 4.81, 32.87], [-9.49, 2.68, 31.73], [-13.0, 0.37, 31.63], [-4.06, 5.86, 48.74], [-6.54, 2.88, 48.73], [-5.29, 4.37, 47.52], [-5.3, 1.4, 47.52], [-6.55, 5.86, 46.32], [-4.04, 2.88, 46.32], [-7.01, 2.91, 43.82], [-3.57, 5.86, 43.82], [-8.27, 1.41, 42.63], [-8.27, 4.38, 42.61], [-3.58, 2.89, 41.42], [-7.01, 5.88, 41.42], [-4.04, 5.88, 38.97], [-6.55, 2.89, 38.97], [-5.29, 4.38, 37.78], [-5.29, 1.41, 37.76], [-6.55, 5.86, 36.57], [-4.03, 2.91, 36.57], [-7.02, 2.7, 34.17], [-3.6, 5.56, 34.2], [-8.25, 1.21, 32.96], [-8.26, 4.19, 32.94], [-3.85, 2.58, 31.81], [-6.99, 5.68, 31.75], [-15.97, 5.86, 48.74], [-0.58, 2.88, 48.73], [-17.21, 4.37, 47.52], [-17.21, 1.4, 47.52], [-0.6, 5.86, 46.32], [-15.95, 2.88, 46.32], [-1.06, 2.91, 43.82], [-15.48, 5.86, 43.82], [-2.32, 1.41, 42.63], [-2.32, 4.38, 42.61], [-15.49, 2.89, 41.42], [-1.06, 5.88, 41.42], [-15.95, 5.88, 38.97], [-0.6, 2.89, 38.97], [-17.2, 4.38, 37.78], [-17.2, 1.41, 37.76], [-0.6, 5.86, 36.57], [-15.94, 2.91, 36.57], [-1.08, 2.6, 33.92], [-15.46, 0.34, 34.1], [-2.47, 1.1, 32.88], [-2.47, 4.08, 32.86], [-15.5, 3.32, 31.74], [-1.39, 5.57, 31.5]], "largest_force_eV_per_A": 0.024}, "run_times": ["structure search with the learned potential PET-MAD and D3 (144 atoms): 184 s on 16 vCPUs (AMD EPYC).", "r²SCAN+rVV10 potentials and edges of a bulk crystal in our DFT code, 2 runs (3 to 6 atoms): 4 to 6 s each on 16 vCPUs (AMD EPYC).", "HSE06 band edges of a bulk crystal in our DFT code, 2 runs (3 to 6 atoms): 7 to 11 s each on 16 vCPUs (AMD EPYC).", "r²SCAN+rVV10 relaxation of a slab in our DFT code, 3 runs (72 to 144 atoms): 50 to 492 s each on 16 vCPUs (AMD EPYC).", "r²SCAN+rVV10 single point of a slab in our DFT code, 3 runs (72 to 144 atoms): 61 to 251 s each on 16 vCPUs (AMD EPYC)."]}